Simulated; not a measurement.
{"material": "I4₁md NbAs(001) on Pnnm FeP₂(101)", "family": "metals on semiconductors and insulators", "design": {"substrate": "FeP2", "film": "NbAs", "fit": 1}, "method": "One abrupt interface between two stoichiometric slabs in vacuum, at 0 K, with the film strained to the substrate. The bulk runs that line the slabs up are on that build too, but HSE06's edges are from an earlier one, and keep the places that they have there against the middle of r²SCAN+rVV10's gap. Indices are on the axes of each space group's standard setting. Each crystal was relaxed beforehand in r²SCAN+rVV10 in VASP. The learned potential PET-MAD ranked its faces and endings, and with D3 chose the arrangement, and but for magnetic metals and some other magnets set the film's thinning and inner displacements and each slab's far face, which DFT holds as they are. On earlier builds of our DFT code (PAW, 480 eV, dipole correction), r²SCAN+rVV10 first relaxed up to 6 Å on each side of the interface, and the same atoms of each slab alone, for up to three pairs of endings. The reported pair is the one that then had the highest work of separation less the cost of its two cuts, which is the potential's. The (001) of NbAs is cut with its metal outermost. Wherever its bare slab's outer plane isn't yet wholly of As, the method starts that slab again with its outer bilayer slid and turned over, so that each Nb lies over an atom of As in the next bilayer, and each As over one of Nb. The film is then joined to the substrate again. PET-MAD, with D3, tries 48 placings of the two relaxed slabs as rigid bodies, and r²SCAN+rVV10 relaxes the best. That cell ends 1.16 J/m² above the first, so the first is reported. In the reported joined cell, NbAs's outer plane is still wholly of Nb. The other bare slab is the search's own, and may not be its lowest. Band edges are those of the unstrained bulk crystals in HSE06, plus any spin–orbit shift, lined up by the atoms' potentials in each slab's middle, and followed to the interface along any field there.", "check_against_measurements": {"summary": "The barriers were compared with published measurements on 249 pairs, whatever face was measured and with a pair's two barriers related by its measured gap, and were 0.45 eV off for electrons and 0.53 for holes (root mean square), with the largest misses on wide gaps. Their differences between two substrates under one metal beat predicting none, though for electrons only narrowly without the gaps of over 5 eV, but those between two metals on one substrate didn't: they were 0.44 eV off against 0.38, though 70% of those measured at 0.2 eV or more had the right sign. The works were compared with those of 62 pairs, mostly from liquid drops on ceramics or glass and then raised by 28% (the median by which the solid metals' calculated surface energies exceed their liquids' measured surface tensions), and were 0.76 J/m² too high on average, most of all on nitrides, SiC and diamond, and their differences were worse than predicting none (1.04 against 0.54 J/m²). The dipole is unchecked. Where two metals' barriers were calculated to differ by 0.65 eV or more, the measured difference was typically a third of that, so a ranking of metals is the calculation's, and may not hold in real contacts. The 25 electron barriers that were calculated at 0.6 eV or less, with 1.5 eV or more for holes, were 0.5 eV too low on average. About a fifth of the library was added after this comparison: most of its magnets, ordered alloys and semimetals, every crystal of over 24 atoms, and those with Pr, Nd or a noble gas. Eleven electron barriers with those metals, seven of them Cr's, were then 0.77 eV off, or 0.43 without Cr on BN, which was 2.2 eV too low. Three more were stopped unfinished.", "properties": {"electron barrier": {"bar": "missed, with an error in a change of substrate of 0.63 eV, against a bar of 0.40 and 1.31 for predicting no change", "least_change_taken_as_resolved": "0.65 eV"}, "hole barrier": {"bar": "missed, with an error in a change of substrate of 0.80 eV, against a bar of 0.40 and 1.71 for predicting no change", "least_change_taken_as_resolved": "0.8 eV"}}, "failed": {"a barrier's change between two metals on one substrate": "an error of 0.44 eV, against a bar of 0.40 and 0.38 for predicting no change", "work of separation": "an error in a change of 1.04 J/m², against a bar of 0.45 and 0.54 for predicting no change"}}, "known_limit": "Against measurements of liquid metals on crystals with a gap, this method's works of separation did worse than predicting no change. They are those of ideal, clean faces, and can be many times the measured ones, above all on diamond, SiC and nitrides.", "warnings": ["Nothing tests how far the two crystals would react in time, or whether this interface could be grown. Other faces, endings or oxygen contents can give very different values."], "caution": "Some of these results are doubtful; see the notes after them.", "substrate": {"formula": "FeP2", "space_group": "Pnnm", "lattice_lengths_A": [4.918, 5.621, 2.711], "face": "(101)", "cells_in_the_ending": 1, "outer_planes_before_relaxing": "P₂, Fe₂ at 0.4 Å, P₂ at 0.8 Å, P₂ at 2.4 Å", "on_the_relaxed_bare_face": "each element's outermost atom lies at a depth of 0.0 Å for P and 0.3 Å for Fe", "hse06_gap_eV": 1.53, "r2scan_rvv10_gap_without_spin_orbit_coupling_eV": 0.69, "spin_orbit_coupling_included": false, "bare_ionisation_energy_eV": 5.73, "bare_electron_affinity_eV": 4.2}, "film": {"formula": "NbAs", "space_group": "I4_1md", "lattice_lengths_A": [3.454, 3.454, 11.718], "face": "(001)", "cells_in_the_ending": 1, "outer_planes_before_relaxing": "Nb, As at 1.0 Å, Nb at 2.9 Å", "on_the_relaxed_bare_face": "each element's outermost atom lies at a depth of 0.0 Å for As and 0.9 Å for Nb", "note": "The lattice lengths are the unstrained crystal's, and the bare levels the strained film's.", "bare_work_function_eV": 4.5}, "fit": "5 cells of NbAs(001) on 2 of FeP₂(101), with [120] along [11-1], in 63.1 Å² and 160 atoms; the film is strained by +2.9% and +2.8% in the plane and −2.4% along its normal", "values": {"electron_barrier_eV": 0.69, "hole_barrier_eV": 0.84, "work_of_separation_J_per_m2": 2.7, "shortest_distance_across_A": 2.35, "interface_dipole_eV": -0.38}, "standard_errors": {}, "definitions": {"electron_barrier_eV": "The substrate's conduction edge less the Fermi level.", "hole_barrier_eV": "The Fermi level less the substrate's valence edge.", "work_of_separation_J_per_m2": "The energy to part the interface into two relaxed slabs, with the film still strained.", "shortest_distance_across_A": "The shortest distance between an atom of the substrate and one of the film.", "interface_dipole_eV": "How far joining raises the film's levels against the substrate's, from where a common vacuum level puts them."}, "search": ["the learned potential PET-MAD, with D3's dispersion, relaxed 32 placings, and has a work of separation of 4.28 J/m² for this one, against its own bare slabs", "FeP₂ ends, before relaxing and in one cell of its face, in P₂, Fe₂ at 0.4 Å, P₂ at 0.8 Å, P₂ at 2.4 Å", "NbAs ends, before relaxing and in one cell of its face, in Nb, As at 1.0 Å, Nb at 2.9 Å"], "other_endings": [], "bonding": "shortest distance across 2.35 Å (Nb–Fe, the film's atom first); contacts within 1.17 times their covalent radii and 0.7 Å of both atoms' shortest: Nb–Fe 11.1 per nm² at 2.35–3.23 Å, Nb–P 20.6 per nm² at 2.44–3.11 Å", "structure": {"cell_A": [[5.616, 5.621, 0.0], [-5.616, 5.621, 0.0], [0.0, 0.0, 48.0]], "symbols": "P P Fe Fe P P P P Fe Fe P P P P Fe Fe P P P P Fe Fe P P P P Fe Fe P P P P Fe Fe P P P P Fe Fe P P P P Fe Fe P P P P Fe Fe P P P P Fe Fe P P P P Fe Fe P P P P Fe Fe P P P P Fe Fe P P P P Fe Fe P P P P Fe Fe P P P P Fe Fe P P P P Fe Fe P P P P Fe Fe P P P P Fe Fe P P P P Fe Fe P P As Nb As Nb As Nb As Nb As Nb As Nb As Nb As Nb As Nb As Nb As Nb As Nb As Nb As Nb As Nb As Nb As Nb As Nb As Nb As Nb", "substrate_atoms": 120, "positions_from_the_learned_potential_A": [[-0.22, 9.22, 7.42], [2.59, 4.85, 7.41], [-5.03, 5.57, 7.76], [-2.22, 8.49, 7.76], [1.34, 2.06, 7.9], [-1.47, 6.38, 7.9], [-1.5, 9.16, 9.66], [1.31, 4.9, 9.65], [-0.78, 5.63, 10.06], [2.03, 2.8, 10.06], [-0.02, 7.69, 10.44], [-2.82, 6.37, 10.44], [2.81, 3.55, 12.0], [-0.0, 10.51, 12.0], [-2.07, 5.62, 12.41], [0.74, 2.81, 12.41], [-1.34, 7.7, 12.81], [-4.14, 6.36, 12.81], [1.5, 3.55, 14.38], [4.31, 4.89, 14.38], [-3.38, 5.62, 14.78], [-0.57, 8.43, 14.78], [-2.64, 7.7, 15.19], [0.16, 0.73, 15.19], [0.19, 3.55, 16.75], [3.0, 4.89, 16.75], [-4.69, 5.62, 17.16], [-1.88, 8.43, 17.16], [1.66, 2.08, 17.56], [-1.15, 6.36, 17.56], [-1.12, 9.17, 19.12], [1.69, 4.89, 19.12], [-0.38, 5.62, 19.53], [2.43, 2.81, 19.53], [0.35, 2.08, 19.93], [-2.45, 6.36, 19.93], [3.19, 3.55, 21.5], [0.38, 4.89, 21.5], [-1.69, 5.62, 21.9], [1.12, 2.81, 21.9], [-0.95, 7.7, 22.31], [-3.76, 6.36, 22.31], [1.88, 3.55, 23.87], [4.69, 4.89, 23.87], [-3.0, 5.62, 24.28], [-0.19, 8.43, 24.28], [-2.25, 7.71, 24.69], [0.56, 0.73, 24.69], [0.6, 3.54, 26.24], [3.4, 4.87, 26.23], [-4.26, 5.61, 26.65], [-1.48, 8.44, 26.66], [2.08, 2.08, 27.08], [-0.73, 6.35, 27.0], [-0.74, 9.2, 28.8], [2.02, 4.87, 28.77], [-0.02, 0.03, 28.91], [-2.81, 8.4, 29.15], [0.73, 2.04, 29.21], [-2.04, 6.34, 29.27], [-0.22, 3.59, 7.42], [-3.03, 4.85, 7.41], [0.58, 5.57, 7.76], [-2.22, 2.87, 7.76], [1.34, 7.68, 7.9], [4.14, 6.38, 7.9], [-1.5, 3.54, 9.66], [-4.31, 4.9, 9.65], [4.84, 5.63, 10.06], [2.03, 8.43, 10.06], [-0.02, 2.06, 10.44], [2.79, 6.37, 10.44], [-2.81, 3.55, 12.0], [-0.0, 4.89, 12.0], [3.54, 5.62, 12.41], [0.74, 8.43, 12.41], [-1.34, 2.08, 12.81], [1.47, 6.36, 12.81], [1.5, 9.17, 14.38], [-1.31, 4.89, 14.38], [2.24, 5.62, 14.78], [-0.57, 2.81, 14.78], [2.97, 7.7, 15.19], [0.16, 6.36, 15.19], [0.19, 9.17, 16.75], [-2.62, 4.89, 16.75], [0.93, 5.62, 17.16], [-1.88, 2.81, 17.16], [1.66, 7.7, 17.56], [4.47, 6.36, 17.56], [-1.12, 3.55, 19.12], [-3.93, 4.89, 19.12], [5.23, 5.62, 19.53], [2.43, 8.43, 19.53], [0.35, 7.7, 19.93], [3.16, 6.36, 19.93], [-2.43, 3.55, 21.5], [0.38, 10.51, 21.5], [3.93, 5.62, 21.9], [1.12, 8.43, 21.9], [-0.95, 2.08, 22.31], [1.85, 6.36, 22.31], [1.88, 9.17, 23.87], [-0.93, 4.89, 23.87], [2.62, 5.62, 24.28], [-0.19, 2.81, 24.28], [3.36, 7.71, 24.67], [0.56, 6.34, 24.68], [0.58, 9.17, 26.22], [-2.21, 4.89, 26.21], [1.34, 5.59, 26.62], [-1.46, 2.83, 26.6], [2.08, 7.68, 26.93], [4.88, 6.34, 26.99], [-0.82, 3.63, 28.71], [-3.61, 4.83, 28.75], [-0.01, 5.66, 28.91], [2.81, 8.41, 28.83], [0.82, 7.67, 29.27], [3.58, 6.41, 29.25], [-1.14, 3.27, 40.59], [1.11, 2.15, 39.69], [0.55, 3.83, 37.71], [-0.58, 1.59, 36.78], [1.11, 2.14, 34.85], [-1.12, 3.28, 33.96], [-1.72, 4.9, 32.01], [2.74, 8.27, 31.17], [-2.27, 6.64, 40.59], [-0.02, 5.52, 39.69], [-0.58, 7.21, 37.71], [-1.7, 4.96, 36.78], [-0.02, 5.52, 34.85], [-2.26, 6.64, 33.92], [-2.86, 8.36, 32.03], [-3.96, 6.17, 31.09], [1.1, 7.77, 40.59], [3.35, 6.64, 39.69], [2.79, 8.33, 37.71], [1.67, 6.08, 36.78], [3.35, 6.65, 34.85], [1.09, 7.77, 33.93], [0.56, 9.49, 32.0], [-0.65, 7.21, 31.19], [-0.02, 11.14, 40.59], [-3.39, 4.4, 39.69], [-3.95, 6.08, 37.71], [0.55, 9.46, 36.78], [-3.39, 4.4, 34.84], [-0.01, 11.15, 33.92], [-0.6, 1.61, 32.03], [3.94, 4.9, 31.12], [2.23, 4.4, 40.59], [-1.14, 8.89, 39.69], [3.92, 4.96, 37.71], [-2.82, 8.33, 36.78], [-1.14, 8.9, 34.84], [2.23, 4.4, 33.95], [1.66, 6.05, 32.03], [0.58, 3.85, 31.03]], "relaxed_positions_A": [[-0.22, 9.22, 7.42], [2.59, 4.85, 7.41], [-5.03, 5.57, 7.76], [-2.22, 8.49, 7.76], [1.34, 2.06, 7.9], [-1.47, 6.38, 7.9], [-1.5, 9.16, 9.66], [1.31, 4.9, 9.65], [-0.78, 5.63, 10.06], [2.03, 2.8, 10.06], [-0.02, 7.69, 10.44], [-2.82, 6.37, 10.44], [2.81, 3.55, 12.0], [-0.0, 10.51, 12.0], [-2.07, 5.62, 12.41], [0.74, 2.81, 12.41], [-1.34, 7.7, 12.81], [-4.14, 6.36, 12.81], [1.5, 3.55, 14.38], [4.31, 4.89, 14.38], [-3.38, 5.62, 14.78], [-0.57, 8.43, 14.78], [-2.64, 7.7, 15.19], [0.16, 0.73, 15.19], [0.19, 3.55, 16.75], [3.0, 4.89, 16.75], [-4.69, 5.62, 17.16], [-1.88, 8.43, 17.16], [1.66, 2.08, 17.56], [-1.15, 6.36, 17.56], [-1.12, 9.17, 19.12], [1.69, 4.89, 19.12], [-0.38, 5.62, 19.53], [2.43, 2.81, 19.53], [0.35, 2.08, 19.93], [-2.45, 6.36, 19.93], [3.19, 3.55, 21.5], [0.38, 4.89, 21.5], [-1.69, 5.62, 21.9], [1.12, 2.81, 21.9], [-0.95, 7.7, 22.31], [-3.76, 6.36, 22.31], [1.88, 3.55, 23.87], [4.69, 4.89, 23.87], [-3.0, 5.62, 24.28], [-0.19, 8.43, 24.28], [-2.25, 7.7, 24.7], [0.55, 0.73, 24.69], [0.58, 3.54, 26.25], [3.38, 4.88, 26.25], [-4.28, 5.61, 26.68], [-1.49, 8.44, 26.69], [2.07, 2.08, 27.09], [-0.74, 6.36, 27.02], [-0.79, 9.2, 28.8], [1.98, 4.92, 28.77], [-0.06, 0.03, 28.97], [-2.88, 8.42, 29.15], [0.68, 2.04, 29.29], [-2.09, 6.37, 29.36], [-0.22, 3.59, 7.42], [-3.03, 4.85, 7.41], [0.58, 5.57, 7.76], [-2.22, 2.87, 7.76], [1.34, 7.68, 7.9], [4.14, 6.38, 7.9], [-1.5, 3.54, 9.66], [-4.31, 4.9, 9.65], [4.84, 5.63, 10.06], [2.03, 8.43, 10.06], [-0.02, 2.06, 10.44], [2.79, 6.37, 10.44], [-2.81, 3.55, 12.0], [-0.0, 4.89, 12.0], [3.54, 5.62, 12.41], [0.74, 8.43, 12.41], [-1.34, 2.08, 12.81], [1.47, 6.36, 12.81], [1.5, 9.17, 14.38], [-1.31, 4.89, 14.38], [2.24, 5.62, 14.78], [-0.57, 2.81, 14.78], [2.97, 7.7, 15.19], [0.16, 6.36, 15.19], [0.19, 9.17, 16.75], [-2.62, 4.89, 16.75], [0.93, 5.62, 17.16], [-1.88, 2.81, 17.16], [1.66, 7.7, 17.56], [4.47, 6.36, 17.56], [-1.12, 3.55, 19.12], [-3.93, 4.89, 19.12], [5.23, 5.62, 19.53], [2.43, 8.43, 19.53], [0.35, 7.7, 19.93], [3.16, 6.36, 19.93], [-2.43, 3.55, 21.5], [0.38, 10.51, 21.5], [3.93, 5.62, 21.9], [1.12, 8.43, 21.9], [-0.95, 2.08, 22.31], [1.85, 6.36, 22.31], [1.88, 9.17, 23.87], [-0.93, 4.89, 23.87], [2.62, 5.62, 24.28], [-0.19, 2.81, 24.28], [3.36, 7.7, 24.68], [0.55, 6.35, 24.68], [0.58, 9.17, 26.24], [-2.22, 4.89, 26.22], [1.32, 5.6, 26.64], [-1.48, 2.82, 26.63], [2.06, 7.68, 26.97], [4.86, 6.35, 27.02], [-0.88, 3.64, 28.72], [-3.66, 4.83, 28.72], [-0.06, 5.66, 28.97], [2.76, 8.42, 28.92], [0.76, 7.68, 29.36], [3.51, 6.39, 29.34], [-1.2, 3.24, 40.75], [1.05, 2.12, 39.85], [0.49, 3.81, 37.88], [-0.63, 1.56, 36.94], [1.06, 2.11, 35.01], [-1.18, 3.25, 34.11], [-1.79, 4.84, 32.12], [2.67, 8.2, 31.25], [-2.32, 6.62, 40.75], [-0.07, 5.49, 39.85], [-0.63, 7.18, 37.88], [-1.76, 4.93, 36.94], [-0.07, 5.49, 35.02], [-2.31, 6.58, 34.08], [-2.91, 8.33, 32.17], [-4.0, 6.15, 31.15], [1.05, 7.74, 40.75], [3.3, 6.62, 39.85], [2.74, 8.3, 37.88], [1.61, 6.05, 36.94], [3.3, 6.62, 35.01], [1.03, 7.74, 34.08], [0.5, 9.45, 32.12], [-0.7, 7.16, 31.29], [-0.07, 11.11, 40.75], [-3.44, 4.37, 39.85], [-4.0, 6.05, 37.88], [0.49, 9.43, 36.94], [-3.45, 4.36, 35.01], [-0.06, 11.12, 34.07], [-0.64, 1.6, 32.16], [3.86, 4.9, 31.24], [2.17, 4.37, 40.75], [-1.2, 8.87, 39.85], [3.86, 4.93, 37.88], [-2.88, 8.3, 36.94], [-1.19, 8.86, 35.01], [2.18, 4.36, 34.12], [1.59, 5.99, 32.17], [0.52, 3.84, 31.08]], "largest_force_eV_per_A": 0.066}, "notes_on_the_results": {"warnings": ["The slab of FeP₂ carries a field, by which its levels are put 0.20 eV lower at the interface than in its middle. The values are less sure for that.", "Alone, the slab of FeP₂ has states deep in its gap, as a face that isn't fully reconstructed does. Its bare levels, the dipole and the work may therefore be far from a real surface's, and so may the line-up where the crystals hardly bond.", "Alone, the slab of NbAs has rearranged, moving an atom of Nb by 2.1 Å. Its bare levels are that slab's, and the work is measured against it.", "The new slab is one more start, and not a search of the face's reconstructions, and the second joined cell is one more placing. A lower joined cell would have a higher work, and could have another line-up and dipole. The comparison with measurements had each search's own bare slabs and joined cell, so it doesn't test a work that is found this way.", "The comparison with measurements had no search of the whole zone, and took every spin–orbit shift from r²SCAN, so it doesn't test how the edges of FeP₂ are found here."]}, "run_times": ["structure search with the learned potential PET-MAD and D3 (160 atoms): 262 s on 16 vCPUs (AMD EPYC).", "r²SCAN+rVV10 potentials and edges of a bulk crystal in our DFT code (6 atoms): 7 s on 16 vCPUs (AMD EPYC).", "HSE06 band edges of a bulk crystal in our DFT code (6 atoms): 6 s on 16 vCPUs (AMD EPYC).", "r²SCAN+rVV10 relaxation of a slab in our DFT code, 3 runs (40 to 160 atoms): 86 to 456 s each on 16 vCPUs (AMD EPYC, Intel Xeon).", "r²SCAN+rVV10 single point of a slab in our DFT code, 3 runs (40 to 160 atoms): 41 to 361 s each on 16 vCPUs (AMD EPYC, Intel Xeon).", "r²SCAN+rVV10 single point of a slab in our DFT code, 3 runs (120 to 160 atoms): 99 to 216 s each on 16 vCPUs (AMD EPYC).", "r²SCAN+rVV10 single point of a slab in our DFT code, 2 runs (40 atoms): 65 to 80 s each on 8 vCPUs (AMD EPYC, Intel Xeon).", "potentials and band edges of a bulk crystal in our DFT code, in r²SCAN+rVV10 (6 atoms): 14 s on 16 vCPUs (Intel Xeon).", "r²SCAN+rVV10 relaxation of a slab in our DFT code (40 atoms): 78 s on 8 vCPUs (AMD EPYC).", "search of a film's placings with the learned potential PET-MAD and D3 (160 atoms): 56 s on 16 vCPUs (Intel Xeon).", "r²SCAN+rVV10 relaxation of a slab in our DFT code (160 atoms): 387 s on 16 vCPUs (AMD EPYC).", "HSE06 band edges of FeP₂, at listed points and over the zone, in our DFT code (6 atoms): 11 s on 16 vCPUs (AMD EPYC)."]}